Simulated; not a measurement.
{"subject": "Diffusion of Si along the coherent interface of Rh(111) with Ru(0001)", "series": ["Solutes and the host's own atoms diffusing along the coherent interface of Rh(111) with Ru(0001), in which the moving element changes", "Diffusion of Si along interfaces of Rh (fcc), in which the liner or cap changes"], "method": "Plane-wave PAW r²SCAN, at a cutoff of 450 eV, with no spin–orbit coupling, zero-point energy, tunnelling or entropy. The periodic cell has 132 sites and one defect, 9.3 Å from its images. Its size is fixed, as are the atoms at its second interface, 15.4 Å away through the Rh and 8.5 Å on the other side. The perfect crystal's cell has 108 sites, and meshes that are about as dense. A learned potential proposed the defect's forms and the hops between them, some of several atoms at once, from 4.5 Å into the Rh, where heights are negative, to 1.0 Å beyond the interface. The guest wasn't tried on the sites of the Ru or inside that, where it may lie lower. An optimiser of ours then relaxed on r²SCAN's forces the forms that might be lowest, and the forms and saddles of the lowest routes, aiming at 0.03 eV/Å, on 6 k-points and with a Gaussian smearing of 0.25 eV. Those runs had no spin. Hops in which atoms pass from site to site in a ring round the cell were left out. Each relaxed hop was traced from end to end, in steps that move no atom by more than about 1 Å, so a short one may have no points but its ends and its top. No frequencies were calculated. Each energy is a single point on 33 k-points, with a search for lower electronic states, extrapolated from a smearing of 0.15 eV. There the program solves a few k-points and interpolates to the rest, and the search's trials take a coarser mesh. The other methods are such single points on r²SCAN's deciding structures, on 33 k-points, scaled to their own volume of Rh: PBEsol (360 eV, lengths × 0.9943) and RPBE (360 eV, lengths × 1.0142). Lengths, charges and moments are r²SCAN's. A route is a chain of hops that carries Si on without end, at least partly along the named direction, and its migration barrier is its highest point over that defect's lowest form. A guest and its vacancy or extra atom travel together, within about half the cell's width, so routes on which they part are left out. Each activation energy counts from the lowest state in its own cell, so where the interface binds the mover it can have a higher one than the crystal and still carry more. An activation energy adds the cost of forming that defect from the lowest state of Si in the same cell, with the host's atoms taken from or given to the perfect crystal.", "known_errors": "In random cases without a gap, a second search, twice as hard and on another potential, changed the easiest direction's value by 0.03 eV on average (2% of the mean value), and by over 0.1 eV in 4 of 32, and the other direction's by 0.02 eV on average (1% of the mean value), and by over 0.1 eV in 3 of 32. In tests, mostly of metals' grain boundaries, a new search in a cell of about twice the area changed the easiest direction's value by 0.15 eV on average (8% of the mean value), and by over 0.1 eV in 7 of 12, and the other direction's by 0.13 eV on average (6% of the mean value), and by over 0.1 eV in 3 of 11. One ordered boundary or interface at 0 K isn't a real one, which is more disordered and has many routes.", "lab_check": "This sort missed its lab check, of activation energies along wires' interfaces. Differences between liners or caps were off by 0.39 eV, or 128% of their measured size. Real liners and caps are often amorphous, and ours are crystals.", "clean_interface": {"method": "r²SCAN", "surface_cells_of_wire_and_partner": [1, 1], "angle_between_their_shortest_lattice_vectors_deg": 0.0, "wire_strain_percent": 0, "partner_principal_strains_percent": [-0.6, -0.6], "wire_thickness_A": 15.4, "partner_thickness_A": 8.5, "wire_atoms_in_a_full_layer": 12, "wire_atoms_added_at_the_interface": 0, "wires_outer_layers": [{"atoms": 12, "spacing_from_the_partners_first_layer_A": 2.16}], "pairs_across_the_interface": {"Rh-Ru": {"shortest_A": 2.66, "within_3.46_A": {"pairs_per_nm2": 48.0, "mean_A": 2.66}}}, "work_of_separation_J_m2": 5.1, "work_of_parting_one_layer_within_the_wire_J_m2": 4.34, "found_by": "learned potentials' searches over translations and the number of the wire's atoms, with the lowest forms relaxed in r²SCAN. The orientation and termination were chosen, and the interface was kept sharp."}, "in_the_perfect_crystal": [{"defect": "Si on a site", "searched": {"PET-MAD": {"starts": 5, "forms": 1}, "r²SCAN": {"forms": 1}}, "forms": [{"form": "A", "Si": {"neighbours_A": {"Rh": [2.66, 2.66, 2.66, 2.66, 2.66, 2.66, 2.66, 2.66, 2.66, 2.66, 2.66, 2.66]}, "next_atom_beyond_those_A": 3.8, "Voronoi_volume_A3": 13.3, "from_the_nearest_Rh_site_A": 0.0, "Bader_charge_e": 0.66}, "over_the_lowest_form_eV": {"r²SCAN": 0.0}}], "lowest_form_over_the_lowest_state_of_Si_here_eV": {"r²SCAN": 0.0, "PBEsol": 0.0, "RPBE": 0.0}}, {"defect": "Si in place of Rh, with one Rh vacancy", "searched": {"PET-MAD": {"starts": 20, "forms": 5, "paths": 9}, "r²SCAN": {"forms": 1, "paths": 2}}, "forms": [{"form": "A", "Si": {"neighbours_A": {"Rh": [2.6, 2.6, 2.6, 2.6, 2.66, 2.66, 2.68, 2.68, 2.68, 2.68, 2.69]}, "next_atom_beyond_those_A": 3.75, "Voronoi_volume_A3": 14.1, "from_the_nearest_Rh_site_A": 0.04, "Bader_charge_e": 0.65}, "emptiest_Rh_site_before_it_was_emptied": {"neighbours_A": {"Rh": [2.69, 2.69, 2.69, 2.69, 2.69, 2.69, 2.69, 2.69, 2.69, 2.69, 2.69, 2.69]}, "next_atom_beyond_those_A": 3.8, "Voronoi_volume_A3": 13.7}, "nearest_atom_to_that_site_now_A": 2.61, "Si_to_that_A": 2.65, "over_the_lowest_form_eV": {"r²SCAN": 0.0}}], "lowest_form_over_the_lowest_state_of_Si_here_eV": {"r²SCAN": 1.71, "PBEsol": 1.93, "RPBE": 1.59}, "main_hops": [{"hop": 1, "between_forms": ["A", "A"], "atoms_that_move_A": [["Si", 2.61]], "Si_at_the_top": {"neighbours_A": {"Rh": [2.32, 2.32, 2.32, 2.32]}, "next_atom_beyond_those_A": 2.96, "Voronoi_volume_A3": 16.3, "Bader_charge_e": 1.23}, "top_over_its_two_ends_eV": {"r²SCAN": [0.42, 0.42]}, "top_over_the_lowest_form_eV": {"r²SCAN": 0.42}}, {"hop": 2, "between_forms": ["A", "A"], "atoms_that_move_A": [["Rh", 2.55]], "Rh_at_the_top": {"neighbours_A": {"Si": [2.28], "Rh": [2.44, 2.51, 2.71, 2.71, 2.72]}, "next_atom_beyond_those_A": 3.19, "Voronoi_volume_A3": 17.2, "Bader_charge_e": -0.29}, "top_over_its_two_ends_eV": {"r²SCAN": [1.15, 1.15]}, "top_over_the_lowest_form_eV": {"r²SCAN": 1.15}}], "lowest_route_in_any_direction": {"hops_in_a_repeat": 4, "repeat_A": 2.69, "highest_hop": 2, "migration_barrier_eV": {"r²SCAN": 1.15, "PBEsol": 1.31, "RPBE": 1.03}}}, {"defect": "Si as an interstitial, or on a site beside an interstitial Rh atom", "not_calculated": "The learned potential put this defect's forms, and any routes that it found, over 1 eV above another's."}], "at_the_interface": [{"defect": "Si on a site", "searched": {"PET-MAD": {"starts": 10, "forms": 2}, "r²SCAN": {"forms": 2}}, "forms": [{"form": "A", "Si": {"height_A": -3.34, "neighbours_A": {"Rh": [2.64, 2.64, 2.64, 2.65, 2.65, 2.65, 2.65, 2.65, 2.65, 2.72, 2.72, 2.72]}, "next_atom_beyond_those_A": 3.78, "Voronoi_volume_A3": 13.4, "from_the_nearest_Rh_site_A": 0.03, "Bader_charge_e": 0.62}, "over_the_lowest_form_eV": {"r²SCAN": 0.0}}], "lowest_form_over_the_lowest_state_of_Si_here_eV": {"r²SCAN": 0.0, "PBEsol": 0.0, "RPBE": 0.0}}, {"defect": "Si in place of Rh, with one Rh vacancy", "searched": {"PET-MAD": {"starts": 58, "forms": 26, "paths": 72}, "r²SCAN": {"forms": 4, "paths": 5, "further_tops_looked_at": 1}}, "forms": [{"form": "A", "Si": {"height_A": -3.34, "neighbours_A": {"Rh": [2.58, 2.58, 2.6, 2.65, 2.65, 2.67, 2.68, 2.68, 2.69, 2.72, 2.73]}, "next_atom_beyond_those_A": 3.75, "Voronoi_volume_A3": 14.2, "from_the_nearest_Rh_site_A": 0.04, "Bader_charge_e": 0.61}, "emptiest_Rh_site_before_it_was_emptied": {"height_A": -3.31, "neighbours_A": {"Rh": [2.68, 2.68, 2.68, 2.69, 2.69, 2.69, 2.69, 2.69, 2.69, 2.72, 2.72, 2.72]}, "next_atom_beyond_those_A": 3.8, "Voronoi_volume_A3": 13.8}, "nearest_atom_to_that_site_now_A": 2.59, "Si_to_that_A": 2.66, "over_the_lowest_form_eV": {"r²SCAN": 0.0}}, {"form": "B", "Si": {"height_A": -3.34, "neighbours_A": {"Rh": [2.58, 2.58, 2.6, 2.64, 2.65, 2.67, 2.67, 2.68, 2.69, 2.72, 2.73]}, "next_atom_beyond_those_A": 3.75, "Voronoi_volume_A3": 14.2, "from_the_nearest_Rh_site_A": 0.03, "Bader_charge_e": 0.61}, "emptiest_Rh_site_before_it_was_emptied": {"height_A": -3.31, "neighbours_A": {"Rh": [2.68, 2.68, 2.68, 2.69, 2.69, 2.69, 2.69, 2.69, 2.69, 2.72, 2.72, 2.72]}, "next_atom_beyond_those_A": 3.8, "Voronoi_volume_A3": 13.8}, "nearest_atom_to_that_site_now_A": 2.59, "Si_to_that_A": 2.67, "over_the_lowest_form_eV": {"r²SCAN": 0.0}}, {"form": "C", "Si": {"height_A": -3.34, "neighbours_A": {"Rh": [2.58, 2.59, 2.6, 2.65, 2.65, 2.67, 2.67, 2.69, 2.69, 2.72, 2.73]}, "next_atom_beyond_those_A": 3.75, "Voronoi_volume_A3": 14.2, "from_the_nearest_Rh_site_A": 0.03, "Bader_charge_e": 0.61}, "emptiest_Rh_site_before_it_was_emptied": {"height_A": -3.31, "neighbours_A": {"Rh": [2.68, 2.68, 2.68, 2.69, 2.69, 2.69, 2.69, 2.69, 2.69, 2.72, 2.72, 2.72]}, "next_atom_beyond_those_A": 3.8, "Voronoi_volume_A3": 13.8}, "nearest_atom_to_that_site_now_A": 2.59, "Si_to_that_A": 2.66, "over_the_lowest_form_eV": {"r²SCAN": 0.0}}], "lowest_form_over_the_lowest_state_of_Si_here_eV": {"r²SCAN": 1.63, "PBEsol": 1.85, "RPBE": 1.53}, "main_hops": [{"hop": 1, "between_forms": ["A", "A"], "atoms_that_move_A": [["Si", 2.63]], "Si_at_the_top": {"height_A": -3.31, "neighbours_A": {"Rh": [2.31, 2.31, 2.33, 2.36]}, "next_atom_beyond_those_A": 2.95, "Voronoi_volume_A3": 16.5, "Bader_charge_e": 1.18}, "top_over_its_two_ends_eV": {"r²SCAN": [0.43, 0.43]}, "top_over_the_lowest_form_eV": {"r²SCAN": 0.43}}, {"hop": 2, "between_forms": ["C", "A"], "atoms_that_move_A": [["Rh", 2.49]], "Rh_at_the_top": {"height_A": -3.4, "neighbours_A": {"Si": [2.27], "Rh": [2.45, 2.52, 2.71, 2.71, 2.72]}, "next_atom_beyond_those_A": 3.16, "Voronoi_volume_A3": 17.3, "Bader_charge_e": -0.32}, "top_over_its_two_ends_eV": {"r²SCAN": [0.99, 0.99]}, "top_over_the_lowest_form_eV": {"r²SCAN": 0.99}}, {"hop": 3, "between_forms": ["C", "C"], "atoms_that_move_A": [["Rh", 2.51]], "Rh_at_the_top": {"height_A": -3.19, "neighbours_A": {"Si": [2.27], "Rh": [2.46, 2.52, 2.71, 2.72, 2.73]}, "next_atom_beyond_those_A": 3.15, "Voronoi_volume_A3": 17.3, "Bader_charge_e": -0.33}, "top_over_its_two_ends_eV": {"r²SCAN": [1.0, 1.0]}, "top_over_the_lowest_form_eV": {"r²SCAN": 1.0}}], "lowest_route_along_[-101]": {"hops_in_a_repeat": 4, "repeat_A": {"[-101]": 1.34, "[1-21]": 2.33}, "highest_hop": 3, "migration_barrier_eV": {"r²SCAN": 1.0, "PBEsol": 1.19, "RPBE": 0.88}}, "lowest_route_along_[1-21]": {"hops_in_a_repeat": 4, "repeat_A": {"[-101]": 1.34, "[1-21]": 2.33}, "highest_hop": 3, "migration_barrier_eV": {"r²SCAN": 1.0, "PBEsol": 1.19, "RPBE": 0.88}}}, {"defect": "Si as an interstitial, or on a site beside an interstitial Rh atom", "not_calculated": "The learned potential put this defect's forms, and any routes that it found, over 1 eV above another's."}], "result": {"in the perfect crystal": {"carried_in_r²SCAN_by": "Si in place of Rh, with one Rh vacancy", "activation_energy_eV": {"r²SCAN": 2.86, "PBEsol": 3.24, "RPBE": 2.62}}, "along [-101]": {"carried_in_r²SCAN_by": "Si in place of Rh, with one Rh vacancy", "activation_energy_eV": {"r²SCAN": 2.64, "PBEsol": 3.04, "RPBE": 2.42}}, "along [1-21]": {"carried_in_r²SCAN_by": "Si in place of Rh, with one Rh vacancy", "activation_energy_eV": {"r²SCAN": 2.64, "PBEsol": 3.04, "RPBE": 2.42}}, "segregation_energy_eV_negative_if_bound": {"r²SCAN": 0.05, "PBEsol": 0.03, "RPBE": 0.04}, "easiest_top_over_the_lowest_state_in_the_perfect_crystal_eV": {"r²SCAN": 2.69, "PBEsol": 3.07, "RPBE": 2.46}, "easiest_direction_less_the_perfect_crystal_eV": {"r²SCAN": -0.22, "PBEsol": -0.2, "RPBE": -0.2}, "agreement": "The methods agree on the sign. In r²SCAN, PBEsol and RPBE the activation energy is lower along the interface. They span 0.02 eV, or 9% of the largest.", "with_the_segregation_energy_counted": {"about": "That difference plus the segregation energy is the change in the activation energy of the flux of Si, while it's dilute and in equilibrium with the perfect crystal. A strongly bound one soon fills its sites, and then gains less.", "easiest_direction_less_the_perfect_crystal_eV": {"r²SCAN": -0.17, "PBEsol": -0.17, "RPBE": -0.16}, "agreement": "The methods agree on the sign. In r²SCAN, PBEsol and RPBE that flux has a lower activation energy along the interface. They span 0.01 eV, or 6% of the largest."}, "log10_rates": {"about": "The common logarithm of (kT/h) exp(−E/kT), per second, with that activation energy as E. The prefactor is assumed, and entropies and correlation are left out, so it may be off by a few powers of ten.", "at_100_C": {"easiest direction": {"r²SCAN": -22.8, "PBEsol": -28.2, "RPBE": -19.8, "spread": 8.4}, "perfect crystal": {"r²SCAN": -25.7, "PBEsol": -30.9, "RPBE": -22.5, "spread": 8.4}}, "at_400_C": {"easiest direction": {"r²SCAN": -6.6, "PBEsol": -9.6, "RPBE": -5.0, "spread": 4.6}, "perfect crystal": {"r²SCAN": -8.3, "PBEsol": -11.1, "RPBE": -6.5, "spread": 4.6}}}}, "structures": {"of": "Si in place of Rh, with one Rh vacancy, at the interface, relaxed in r²SCAN", "cell_A": [[8.0618, 4.6545, 0.0], [-8.0618, 4.6545, 0.0], [1.3436, -0.7757, 23.9322]], "interface_at_z_A": 11.97, "symbols": "Ru Ru Ru Ru Ru Ru Ru Ru Ru Ru Ru Ru Rh Rh Rh Rh Rh Rh Rh Rh Rh Rh Rh Rh Ru Ru Ru Ru Ru Ru Ru Ru Ru Ru Ru Ru Ru Ru Ru Ru Ru Ru Ru Ru Ru Ru Ru Ru Ru Ru Ru Ru Ru Ru Ru Ru Ru Ru Ru Ru Rh Rh Rh Rh Rh Rh Rh Rh Rh Rh Rh Rh Rh Rh Rh Rh Rh Rh Rh Rh Rh Rh Rh Rh Rh Rh Rh Rh Rh Rh Rh Rh Rh Rh Rh Rh Rh Rh Rh Rh Rh Rh Rh Rh Rh Rh Rh Rh Rh Rh Rh Rh Rh Rh Rh Rh Rh Rh Rh Rh Rh Rh Rh Rh Rh Rh Rh Rh Rh Rh Si", "lowest_form_A": [[-1.35, 2.33, 19.42], [-2.7, 4.66, 19.42], [2.68, 0.0, 19.42], [1.33, 2.33, 19.42], [-0.01, 4.66, 19.42], [4.02, 2.33, 19.42], [2.68, 4.66, 19.42], [1.33, 6.99, 19.42], [6.71, 2.33, 19.42], [5.36, 4.66, 19.42], [4.02, 6.99, 19.42], [8.05, 4.66, 19.42], [-4.04, 3.88, 21.58], [-5.38, 6.21, 21.58], [-0.01, 1.56, 21.58], [-1.35, 3.88, 21.58], [-2.7, 6.21, 21.58], [1.33, 3.88, 21.58], [-0.01, 6.21, 21.58], [-1.35, 8.54, 21.58], [4.02, 3.88, 21.58], [2.68, 6.21, 21.58], [1.33, 8.54, 21.58], [5.36, 6.21, 21.58], [-4.02, 3.89, 13.04], [-1.35, 2.33, 15.16], [-4.04, 3.88, 17.3], [-5.38, 6.21, 13.04], [-2.69, 4.66, 15.16], [-5.38, 6.21, 17.3], [-0.02, 1.56, 13.04], [2.68, 0.0, 15.15], [-0.01, 1.56, 17.3], [-1.35, 3.89, 13.05], [1.34, 2.33, 15.15], [-1.35, 3.88, 17.3], [-2.69, 6.2, 13.04], [-0.01, 4.66, 15.16], [-2.7, 6.21, 17.3], [1.33, 3.89, 13.03], [4.03, 2.33, 15.15], [1.34, 3.88, 17.3], [-0.01, 6.21, 13.05], [2.68, 4.66, 15.15], [-0.01, 6.21, 17.3], [-1.35, 8.53, 13.03], [1.34, 6.99, 15.15], [-1.35, 8.54, 17.3], [4.03, 3.88, 13.04], [6.71, 2.33, 15.16], [4.02, 3.88, 17.3], [2.68, 6.22, 13.04], [5.37, 4.66, 15.15], [2.68, 6.21, 17.3], [1.34, 8.54, 13.04], [4.02, 6.99, 15.16], [1.34, 8.54, 17.3], [5.37, 6.21, 13.05], [8.05, 4.66, 15.15], [5.37, 6.21, 17.3], [-2.7, 3.11, 23.82], [-2.7, 3.11, 2.08], [-1.36, 2.34, 4.28], [-4.03, 3.89, 6.48], [-1.35, 2.34, 10.87], [-4.04, 5.44, 23.82], [-4.04, 5.43, 2.08], [-2.7, 4.66, 4.28], [-5.38, 6.21, 6.48], [-3.94, 5.38, 8.66], [-2.69, 4.65, 10.84], [1.33, 0.78, 23.82], [1.33, 0.78, 2.08], [2.67, 0.01, 4.27], [-0.01, 1.56, 6.47], [1.34, 0.78, 8.65], [2.68, -0.0, 10.88], [-0.01, 3.11, 23.82], [-0.01, 3.11, 2.08], [1.32, 2.34, 4.28], [-1.38, 3.9, 6.52], [-0.1, 3.16, 8.66], [1.34, 2.33, 10.87], [-1.36, 5.44, 23.82], [-1.36, 5.44, 2.08], [-0.02, 4.66, 4.28], [-2.68, 6.21, 6.49], [-0.01, 4.66, 10.86], [2.68, 3.11, 23.82], [2.68, 3.1, 2.09], [4.02, 2.33, 4.28], [1.31, 3.9, 6.49], [2.67, 3.09, 8.66], [4.04, 2.32, 10.86], [1.33, 5.44, 23.82], [1.33, 5.43, 2.08], [2.68, 4.66, 4.28], [-0.03, 6.21, 6.49], [1.3, 5.44, 8.65], [2.68, 4.65, 10.87], [-0.01, 7.76, 23.82], [-0.01, 7.76, 2.08], [1.33, 6.99, 4.28], [-1.36, 8.53, 6.48], [-0.03, 7.73, 8.65], [1.32, 6.97, 10.87], [5.36, 3.11, 23.82], [5.36, 3.11, 2.08], [6.71, 2.33, 4.28], [4.02, 3.88, 6.48], [5.38, 3.08, 8.65], [6.71, 2.33, 10.86], [4.02, 5.44, 23.82], [4.02, 5.43, 2.08], [5.36, 4.65, 4.27], [2.67, 6.21, 6.47], [4.03, 5.46, 8.65], [5.37, 4.65, 10.88], [2.68, 7.76, 23.82], [2.67, 7.76, 2.09], [4.02, 6.99, 4.28], [1.33, 8.54, 6.47], [2.7, 7.76, 8.65], [4.03, 6.98, 10.87], [6.71, 5.44, 23.82], [6.71, 5.44, 2.09], [8.05, 4.66, 4.28], [5.36, 6.23, 6.48], [6.7, 5.46, 8.66], [8.06, 4.66, 10.88], [-2.68, 3.13, 8.63]], "top_of_the_easiest_route_A": [[-1.35, 2.33, 19.42], [-2.7, 4.66, 19.42], [2.68, 0.0, 19.42], [1.33, 2.33, 19.42], [-0.01, 4.66, 19.42], [4.02, 2.33, 19.42], [2.68, 4.66, 19.42], [1.33, 6.99, 19.42], [6.71, 2.33, 19.42], [5.36, 4.66, 19.42], [4.02, 6.99, 19.42], [8.05, 4.66, 19.42], [-4.04, 3.88, 21.58], [-5.38, 6.21, 21.58], [-0.01, 1.56, 21.58], [-1.35, 3.88, 21.58], [-2.7, 6.21, 21.58], [1.33, 3.88, 21.58], [-0.01, 6.21, 21.58], [-1.35, 8.54, 21.58], [4.02, 3.88, 21.58], [2.68, 6.21, 21.58], [1.33, 8.54, 21.58], [5.36, 6.21, 21.58], [-4.05, 3.9, 13.08], [-1.36, 2.34, 15.16], [-4.04, 3.89, 17.31], [-5.39, 6.22, 13.06], [-2.7, 4.66, 15.17], [-5.39, 6.22, 17.3], [-0.02, 1.57, 13.06], [2.67, 0.01, 15.18], [-0.01, 1.56, 17.3], [-1.37, 3.9, 13.04], [1.33, 2.34, 15.16], [-1.35, 3.89, 17.3], [-2.71, 6.21, 13.04], [-0.02, 4.66, 15.15], [-2.7, 6.22, 17.3], [1.32, 3.89, 13.04], [4.02, 2.34, 15.17], [1.33, 3.89, 17.3], [-0.01, 6.22, 13.04], [2.67, 4.67, 15.15], [-0.01, 6.22, 17.3], [-1.36, 8.55, 13.04], [1.33, 6.99, 15.17], [-1.36, 8.54, 17.3], [4.01, 3.88, 13.03], [6.7, 2.34, 15.15], [4.02, 3.89, 17.3], [2.68, 6.23, 13.04], [5.36, 4.67, 15.15], [2.68, 6.21, 17.3], [1.32, 8.54, 13.06], [4.01, 6.99, 15.17], [1.33, 8.54, 17.3], [5.35, 6.23, 13.04], [8.04, 4.66, 15.16], [5.36, 6.21, 17.3], [-2.69, 3.1, 23.82], [-2.68, 3.1, 2.07], [-1.34, 2.33, 4.27], [-4.02, 3.87, 6.35], [-1.37, 2.34, 10.87], [-4.04, 5.43, 23.82], [-4.03, 5.43, 2.07], [-2.68, 4.66, 4.25], [-5.36, 6.18, 6.51], [-2.73, 4.68, 10.88], [1.34, 0.78, 23.82], [1.35, 0.77, 2.08], [2.69, -0.0, 4.26], [0.01, 1.54, 6.46], [1.37, 0.76, 8.67], [2.62, 0.04, 10.95], [-0.0, 3.1, 23.82], [0.01, 3.1, 2.08], [1.35, 2.32, 4.28], [-1.35, 3.88, 6.46], [0.02, 3.1, 8.65], [1.34, 2.34, 10.88], [-1.35, 5.43, 23.82], [-1.34, 5.43, 2.07], [0.02, 4.66, 4.26], [-2.7, 6.2, 6.47], [-1.48, 5.39, 8.65], [-0.03, 4.67, 10.88], [2.68, 3.1, 23.82], [2.69, 3.11, 2.08], [4.03, 2.32, 4.28], [1.36, 3.88, 6.47], [2.75, 3.09, 8.66], [4.01, 2.35, 10.87], [1.34, 5.43, 23.81], [1.34, 5.43, 2.08], [2.7, 4.65, 4.28], [0.01, 6.2, 6.48], [1.34, 5.45, 8.65], [2.66, 4.68, 10.87], [-0.0, 7.76, 23.82], [-0.0, 7.75, 2.08], [1.35, 6.98, 4.28], [-1.33, 8.52, 6.47], [0.04, 7.71, 8.66], [1.31, 6.99, 10.87], [5.37, 3.1, 23.81], [5.38, 3.1, 2.08], [6.72, 2.32, 4.28], [4.04, 3.87, 6.48], [5.36, 3.1, 8.65], [6.68, 2.34, 10.87], [4.03, 5.43, 23.82], [4.04, 5.42, 2.07], [5.38, 4.64, 4.26], [2.68, 6.22, 6.47], [4.0, 5.57, 8.65], [5.34, 4.67, 10.88], [2.68, 7.76, 23.82], [2.68, 7.75, 2.07], [4.04, 6.97, 4.25], [1.38, 8.53, 6.51], [3.73, 8.71, 8.78], [3.99, 7.01, 10.88], [6.72, 5.43, 23.82], [6.73, 5.42, 2.08], [8.07, 4.65, 4.28], [5.37, 6.21, 6.46], [6.73, 5.41, 8.65], [8.04, 4.65, 10.88], [-2.38, 2.92, 8.57]]}, "run_times": ["search for forms and paths on the learned potential PET-MAD, 12 runs (107 to 132 atoms): 2 to 1,199 s each on 8 vCPUs (AMD EPYC, Intel Xeon).", "search for forms and paths on the learned potential PET-MAD, 2 runs (131 to 133 atoms): 227 to 1,281 s each on 16 vCPUs (Intel Xeon).", "force constants on the learned potential PET-MAD, from which DFT's optimiser starts, 7 runs (131 to 132 atoms): 37 to 103 s each on 8 vCPUs (AMD EPYC, Intel Xeon).", "r²SCAN relaxations of forms, paths and saddles in the DFT code, 8 runs (131 to 132 atoms): 10 to 57 s each on one H100.", "r²SCAN single point, with a search for lower electronic states, in the DFT code, 11 runs (107 to 132 atoms): 34 to 59 s each on one H100.", "PBEsol stresses of the perfect crystal, for its lattice, in the DFT code (1 atoms): 6 s on 16 vCPUs (AMD EPYC).", "PBEsol single point, with a search for lower electronic states, in the DFT code, 5 runs (131 to 132 atoms): 24 to 29 s each on one H100.", "RPBE stresses of the perfect crystal, for its lattice, in the DFT code (1 atoms): 5 s on 16 vCPUs (AMD EPYC).", "RPBE single point, with a search for lower electronic states, in the DFT code, 5 runs (131 to 132 atoms): 25 to 34 s each on one H100.", "r²SCAN single point, with a search for lower electronic states, in the DFT code, 2 runs (108 to 132 atoms): 39 to 47 s each on one H200.", "PBEsol single point, with a search for lower electronic states, in the DFT code (132 atoms): 22 s on one H200.", "RPBE single point, with a search for lower electronic states, in the DFT code (132 atoms): 23 s on one H200.", "r²SCAN relaxations of forms, paths and saddles in the DFT code, 4 runs (107 to 108 atoms): 261 to 552 s each on 8 vCPUs (AMD EPYC, Intel Xeon).", "PBEsol single point, with a search for lower electronic states, in the DFT code, 4 runs (107 to 108 atoms): 139 to 1,572 s each on 8 vCPUs (AMD EPYC, AMD EPYC 9755, Intel Xeon).", "RPBE single point, with a search for lower electronic states, in the DFT code, 4 runs (107 to 108 atoms): 259 to 553 s each on 8 vCPUs (AMD EPYC, Intel Xeon)."]}